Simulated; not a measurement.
{"subject": "Diffusion of the Si vacancy along the coincidence interface of C54 TiSi2(001) with N-terminated wurtzite AlN(000-1)", "series": ["Vacancies, alone or with a guest, diffusing along the coincidence interface of C54 TiSi2(001) with N-terminated wurtzite AlN(000-1), in which the moving element changes", "Diffusion of the Si vacancy along interfaces of TiSi2 (C54), in which the liner or cap changes"], "method": "Plane-wave PAW r²SCAN, at a cutoff of 510 eV, with no spin–orbit coupling, zero-point energy, tunnelling or entropy. The periodic cell has 153 sites and one defect, 9.5 Å from its images. Its size is fixed, as are the atoms at its second interface, 15.0 Å away through the TiSi2 and 10.1 Å on the other side. The perfect crystal's cell has 96 sites, and meshes that are about as dense. A learned potential proposed the defect's forms and the hops between them, some of several atoms at once, from 4.5 Å into the TiSi2, where heights are negative, to 1.0 Å beyond the interface. An optimiser of ours then relaxed on r²SCAN's forces the forms that might be lowest, and the forms and saddles of the lowest routes, aiming at 0.03 eV/Å, on 6 k-points and with a Gaussian smearing of 0.25 eV. Those runs had no spin. Hops in which atoms pass from site to site in a ring round the cell, or that take an antisite about half its width from the rest of the defect, were left out. Each relaxed hop was traced from end to end, in steps that move no atom by more than about 1 Å, so a short one may have no points but its ends and its top. No frequencies were calculated. Each energy is a single point on 28 k-points, with a search for lower electronic states, extrapolated from a smearing of 0.15 eV. There the program solves a few k-points and interpolates to the rest, and the search's trials take a coarser mesh. The other methods are such single points on r²SCAN's deciding structures, on 28 k-points, scaled to their own volume of TiSi2: PBEsol (480 eV, lengths × 0.996) and RPBE (480 eV, lengths × 1.0114). Lengths, charges and moments are r²SCAN's. A route is a chain of hops that carries the defect on without end, at least partly along the named direction, and its migration barrier is its highest point over that defect's lowest form. Either element could hop into the vacancy, making antisites near it (up to three in the search's starts), so the defect is any such group that lacks one Si atom, and it travels whole. Routes that need a second vacancy are left out. The clean interface has the crystal's composition, and a strongly bound defect may mean that a real one doesn't. Each migration barrier counts from the lowest state in its own cell, so where the interface binds the mover it can have a higher one than the crystal and still carry more.", "known_errors": "In random cases without a gap, a second search, twice as hard and on another potential, changed the easiest direction's value by 0.03 eV on average (2% of the mean value), and by over 0.1 eV in 4 of 32, and the other direction's by 0.02 eV on average (1% of the mean value), and by over 0.1 eV in 3 of 32. In tests, mostly of metals' grain boundaries, a new search in a cell of about twice the area changed the easiest direction's value by 0.15 eV on average (8% of the mean value), and by over 0.1 eV in 7 of 12, and the other direction's by 0.13 eV on average (6% of the mean value), and by over 0.1 eV in 3 of 11. One ordered boundary or interface at 0 K isn't a real one, which is more disordered and has many routes. ", "lab_check": "This sort missed its lab check, of activation energies along wires' interfaces. Differences between liners or caps were off by 0.39 eV, or 128% of their measured size. Real liners and caps are often amorphous, and ours are crystals.", "clean_interface": {"method": "r²SCAN", "surface_cells_of_wire_and_partner": [4, 9], "angle_between_their_shortest_lattice_vectors_deg": 0.1, "wire_strain_percent": 0, "partner_principal_strains_percent": [2.5, 1.9], "wire_thickness_A": 15.0, "partner_thickness_A": 10.2, "wire_atoms_in_a_full_layer": 12, "wire_atoms_added_at_the_interface": -3, "wires_outer_layers": [{"atoms": 9, "spacing_from_the_partners_first_layer_A": 1.87}], "pairs_across_the_interface": {"Si-Al": {"shortest_A": 2.66, "within_2.78_A": {"pairs_per_nm2": 6.4, "mean_A": 2.73}}, "Si-N": {"shortest_A": 1.81, "within_2.18_A": {"pairs_per_nm2": 7.6, "mean_A": 1.86}}, "Ti-Al": {"shortest_A": 2.98, "within_3.37_A": {"pairs_per_nm2": 11.4, "mean_A": 3.1}}, "Ti-N": {"shortest_A": 2.06, "within_2.77_A": {"pairs_per_nm2": 3.8, "mean_A": 2.1}}}, "work_of_parting_one_layer_within_the_wire_J_m2": 2.98, "found_by": "learned potentials' searches over translations and the number of the wire's formula units, with the lowest forms relaxed in r²SCAN. The orientation and termination were chosen, and the interface was kept sharp.", "antisites": "Unlike atoms of the wire have changed places beside the clean interface, so some may lie on the other element's sites. Sites here are named by their atoms in the clean cell. So a guest or vacancy in such an atom's place is really on the other sublattice, and its binding includes that antisite's removal, while the other element in its place restores the crystal's order."}, "in_the_perfect_crystal": [{"defect": "the Si vacancy", "searched": {"PET-MAD": {"starts": 250, "forms": 206, "paths": 24}, "r²SCAN": {"forms": 7, "paths": 1}}, "forms": [{"form": "A", "emptiest_Si_site_before_it_was_emptied": {"neighbours_A": {"Si": [2.52, 2.52, 2.67, 2.79, 2.79, 3.19, 3.19, 3.19, 3.19], "Ti": [2.55, 2.55, 2.74, 2.74, 2.78]}, "next_atom_beyond_those_A": 4.18, "Voronoi_volume_A3": 13.9}, "nearest_atom_to_that_site_now_A": 2.52, "over_the_lowest_form_eV": {"r²SCAN": 0.0}}, {"form": "B", "antisites": ["Ti on Si, 2.8 Å from the empty site"], "element_of_the_empty_site": "Ti", "emptiest_Ti_site_before_it_was_emptied": {"neighbours_A": {"Si": [2.55, 2.55, 2.55, 2.55, 2.74, 2.74, 2.74, 2.74, 2.78, 2.78], "Ti": [3.19, 3.19, 3.19, 3.19]}, "next_atom_beyond_those_A": 4.18, "Voronoi_volume_A3": 14.0}, "nearest_atom_to_that_site_now_A": 2.24, "over_the_lowest_form_eV": {"r²SCAN": 1.74}}, {"form": "C", "antisites": ["Ti on Si, 2.7 Å from the empty site"], "element_of_the_empty_site": "Ti", "emptiest_Ti_site_before_it_was_emptied": {"neighbours_A": {"Si": [2.55, 2.55, 2.55, 2.55, 2.74, 2.74, 2.74, 2.74, 2.78, 2.78], "Ti": [3.19, 3.19, 3.19, 3.19]}, "next_atom_beyond_those_A": 4.18, "Voronoi_volume_A3": 14.0}, "nearest_atom_to_that_site_now_A": 2.36, "over_the_lowest_form_eV": {"r²SCAN": 1.93}}, {"form": "D", "antisites": ["Ti on Si, 4.2 Å from the empty site"], "element_of_the_empty_site": "Ti", "emptiest_Ti_site_before_it_was_emptied": {"neighbours_A": {"Si": [2.55, 2.55, 2.55, 2.55, 2.74, 2.74, 2.74, 2.74, 2.78, 2.78], "Ti": [3.19, 3.19, 3.19, 3.19]}, "next_atom_beyond_those_A": 4.18, "Voronoi_volume_A3": 14.0}, "nearest_atom_to_that_site_now_A": 2.41, "over_the_lowest_form_eV": {"r²SCAN": 2.28}}, {"form": "E", "antisites": ["Si on Ti, 2.7 Å from the empty site"], "atoms_between_sites": ["Ti"], "element_of_the_empty_site": "Si", "emptiest_Si_site_before_it_was_emptied": {"neighbours_A": {"Si": [2.52, 2.52, 2.67, 2.79, 2.79, 3.19, 3.19, 3.19, 3.19], "Ti": [2.55, 2.55, 2.74, 2.74, 2.78]}, "next_atom_beyond_those_A": 4.18, "Voronoi_volume_A3": 13.9}, "nearest_atom_to_that_site_now_A": 1.78, "host_atoms_well_off_their_sites": 1, "over_the_lowest_form_eV": {"r²SCAN": 2.68}}, {"form": "F", "antisites": ["Si on Ti, 5.5 Å from the empty site"], "atoms_between_sites": ["Si", "Si", "Si", "Ti"], "element_of_the_empty_site": "Si", "emptiest_Si_site_before_it_was_emptied": {"neighbours_A": {"Si": [2.52, 2.52, 2.67, 2.79, 2.79, 3.19, 3.19, 3.19, 3.19], "Ti": [2.55, 2.55, 2.74, 2.74, 2.78]}, "next_atom_beyond_those_A": 4.18, "Voronoi_volume_A3": 13.9}, "nearest_atom_to_that_site_now_A": 1.53, "host_atoms_well_off_their_sites": 4, "over_the_lowest_form_eV": {"r²SCAN": 2.68}}], "main_hops": [{"hop": 1, "between_forms": ["A", "A"], "atoms_that_move_A": [["Si", 2.64]], "Si_at_the_top": {"neighbours_A": {"Si": [2.3, 2.41], "Ti": [2.5, 2.52, 2.55, 2.71]}, "next_atom_beyond_those_A": 3.17, "Voronoi_volume_A3": 16.7, "Bader_charge_e": -0.75}, "top_over_its_two_ends_eV": {"r²SCAN": [0.39, 0.39]}, "top_over_the_lowest_form_eV": {"r²SCAN": 0.39}}], "lowest_route_in_any_direction": {"hops_in_a_repeat": 2, "repeat_A": 4.78, "highest_hop": 1, "migration_barrier_eV": {"r²SCAN": 0.39, "PBEsol": 0.48, "RPBE": 0.41}}}], "at_the_interface": [{"defect": "the Si vacancy", "searched": {"PET-MAD": {"starts": 799, "forms": 262, "paths": 195}, "r²SCAN": {"forms": 11, "paths": 3, "further_tops_looked_at": 3}}, "forms": [{"form": "A", "emptiest_Si_site_before_it_was_emptied": {"height_A": -3.23, "neighbours_A": {"Ti": [2.42, 2.43, 2.76, 2.78, 2.86], "Si": [2.46, 2.63, 2.83, 2.83, 2.89]}, "next_atom_beyond_those_A": 3.07, "Voronoi_volume_A3": 14.2}, "nearest_atom_to_that_site_now_A": 1.44, "host_atoms_well_off_their_sites": 1, "over_the_lowest_form_eV": {"r²SCAN": 0.0}}, {"form": "B", "antisites": ["Si on Ti, 5.3 Å from the empty site", "Ti on Si, 2.8 Å from the empty site"], "atoms_between_sites": ["Si"], "element_of_the_empty_site": "Si", "emptiest_Si_site_before_it_was_emptied": {"height_A": -3.23, "neighbours_A": {"Ti": [2.42, 2.43, 2.76, 2.78, 2.86], "Si": [2.46, 2.63, 2.83, 2.83, 2.89]}, "next_atom_beyond_those_A": 3.07, "Voronoi_volume_A3": 14.2}, "nearest_atom_to_that_site_now_A": 1.55, "host_atoms_well_off_their_sites": 1, "over_the_lowest_form_eV": {"r²SCAN": 0.11}}, {"form": "C", "antisites": ["Si on Ti, 5.3 Å from the empty site", "Ti on Si, 2.8 Å from the empty site"], "atoms_between_sites": ["Si"], "element_of_the_empty_site": "Si", "emptiest_Si_site_before_it_was_emptied": {"height_A": -3.23, "neighbours_A": {"Ti": [2.42, 2.43, 2.76, 2.78, 2.84], "Si": [2.47, 2.62, 2.83, 2.84, 2.92]}, "next_atom_beyond_those_A": 3.08, "Voronoi_volume_A3": 14.2}, "nearest_atom_to_that_site_now_A": 1.52, "host_atoms_well_off_their_sites": 1, "over_the_lowest_form_eV": {"r²SCAN": 0.18}}, {"form": "D", "antisites": ["Si on Ti, 4.3 Å from the empty site", "Ti on Si, 2.8 Å from the empty site"], "atoms_between_sites": ["Si"], "element_of_the_empty_site": "Si", "emptiest_Si_site_before_it_was_emptied": {"height_A": -3.23, "neighbours_A": {"Ti": [2.42, 2.43, 2.76, 2.78, 2.84], "Si": [2.47, 2.62, 2.83, 2.84, 2.92]}, "next_atom_beyond_those_A": 3.08, "Voronoi_volume_A3": 14.2}, "nearest_atom_to_that_site_now_A": 1.46, "host_atoms_well_off_their_sites": 1, "over_the_lowest_form_eV": {"r²SCAN": 0.37}}, {"form": "E", "antisites": ["Si on Ti, 3.8 Å from the empty site", "Ti on Si, 4.7 Å from the empty site"], "atoms_between_sites": ["Si"], "element_of_the_empty_site": "Si", "emptiest_Si_site_before_it_was_emptied": {"height_A": -3.23, "neighbours_A": {"Ti": [2.42, 2.43, 2.76, 2.78, 2.84], "Si": [2.47, 2.62, 2.83, 2.84, 2.92]}, "next_atom_beyond_those_A": 3.08, "Voronoi_volume_A3": 14.2}, "nearest_atom_to_that_site_now_A": 1.76, "host_atoms_well_off_their_sites": 1, "over_the_lowest_form_eV": {"r²SCAN": 0.45}}, {"form": "F", "emptiest_Si_site_before_it_was_emptied": {"height_A": -3.23, "neighbours_A": {"Ti": [2.42, 2.43, 2.76, 2.78, 2.86], "Si": [2.46, 2.63, 2.83, 2.83, 2.89]}, "next_atom_beyond_those_A": 3.07, "Voronoi_volume_A3": 14.2}, "nearest_atom_to_that_site_now_A": 1.9, "host_atoms_well_off_their_sites": 2, "over_the_lowest_form_eV": {"r²SCAN": 0.67}}, {"form": "G", "antisites": ["Si on Ti, 2.8 Å from the empty site", "Ti on Si, 4.7 Å from the empty site"], "element_of_the_empty_site": "Si", "emptiest_Si_site_before_it_was_emptied": {"height_A": -3.23, "neighbours_A": {"Ti": [2.42, 2.43, 2.76, 2.78, 2.84], "Si": [2.47, 2.62, 2.83, 2.84, 2.92]}, "next_atom_beyond_those_A": 3.08, "Voronoi_volume_A3": 14.2}, "nearest_atom_to_that_site_now_A": 2.25, "over_the_lowest_form_eV": {"r²SCAN": 0.7}}, {"form": "H", "emptiest_Si_site_before_it_was_emptied": {"height_A": -2.83, "neighbours_A": {"Si": [2.53, 2.67, 2.71, 2.75, 2.84, 2.86, 3.3, 3.31, 3.37], "Ti": [2.68, 2.76, 2.84, 2.93]}, "next_atom_beyond_those_A": 3.97, "Voronoi_volume_A3": 16.3}, "nearest_atom_to_that_site_now_A": 1.44, "host_atoms_well_off_their_sites": 1, "over_the_lowest_form_eV": {"r²SCAN": 0.87}}, {"form": "I", "emptiest_Si_site_before_it_was_emptied": {"height_A": -2.91, "neighbours_A": {"Si": [2.55, 2.6, 2.69, 2.71, 2.83, 2.99], "Ti": [2.7, 2.71, 2.77, 2.98]}, "next_atom_beyond_those_A": 3.28, "Voronoi_volume_A3": 16.1}, "nearest_atom_to_that_site_now_A": 2.43, "over_the_lowest_form_eV": {"r²SCAN": 0.92}}, {"form": "J", "emptiest_Si_site_before_it_was_emptied": {"height_A": -2.83, "neighbours_A": {"Si": [2.53, 2.67, 2.71, 2.75, 2.84, 2.86, 3.3, 3.31, 3.37], "Ti": [2.68, 2.76, 2.84, 2.93]}, "next_atom_beyond_those_A": 3.97, "Voronoi_volume_A3": 16.3}, "nearest_atom_to_that_site_now_A": 2.39, "over_the_lowest_form_eV": {"r²SCAN": 0.93}}], "main_hops": [{"hop": 1, "between_forms": ["I", "J"], "atoms_that_move_A": [["Si", 2.54]], "Si_at_the_top": {"height_A": -2.9, "neighbours_A": {"Si": [2.54, 2.64, 2.76, 2.82, 2.92, 3.15], "Ti": [2.6, 2.62, 2.96]}, "next_atom_beyond_those_A": 3.33, "Voronoi_volume_A3": 18.4, "Bader_charge_e": -0.25}, "top_over_its_two_ends_eV": {"r²SCAN": [0.24, 0.23]}, "top_over_the_lowest_form_eV": {"r²SCAN": 1.16}}, {"hop": 2, "between_forms": ["A", "I"], "atoms_that_move_A": [["Si", 2.8], ["Si", 1.43]], "Si_at_the_top": {"height_A": -3.09, "neighbours_A": {"Ti": [2.36, 2.44, 2.59, 2.63], "Si": [2.57, 2.67, 2.79, 2.8, 2.91]}, "next_atom_beyond_those_A": 3.14, "Voronoi_volume_A3": 15.5, "Bader_charge_e": -0.73}, "top_over_its_two_ends_eV": {"r²SCAN": [1.29, 0.37]}, "top_over_the_lowest_form_eV": {"r²SCAN": 1.29}}, {"hop": 3, "between_forms": ["A", "J"], "atoms_that_move_A": [["Si", 2.82], ["Si", 1.45]], "Si_at_the_top": {"height_A": -3.07, "neighbours_A": {"Ti": [2.37, 2.44, 2.57, 2.63], "Si": [2.54, 2.67, 2.79, 2.8, 2.95]}, "next_atom_beyond_those_A": 3.15, "Voronoi_volume_A3": 15.5, "Bader_charge_e": -0.74}, "top_over_its_two_ends_eV": {"r²SCAN": [1.33, 0.39]}, "top_over_the_lowest_form_eV": {"r²SCAN": 1.33}}], "lowest_route_along_[110]": {"hops_in_a_repeat": 3, "repeat_A": {"[110]": 4.8, "the normal to [110]": 8.26}, "highest_hop": 3, "migration_barrier_eV": {"r²SCAN": 1.33, "PBEsol": 1.39, "RPBE": 1.22}}, "lowest_route_along_the_normal_to_[110]": {"hops_in_a_repeat": 3, "repeat_A": {"[110]": 4.8, "the normal to [110]": 8.26}, "highest_hop": 3, "migration_barrier_eV": {"r²SCAN": 1.33, "PBEsol": 1.39, "RPBE": 1.22}}}], "result": {"in the perfect crystal": {"migration_barrier_eV": {"r²SCAN": 0.39, "PBEsol": 0.48, "RPBE": 0.41}}, "along [110]": {"migration_barrier_eV": {"r²SCAN": 1.33, "PBEsol": 1.39, "RPBE": 1.22}}, "along the normal to [110]": {"migration_barrier_eV": {"r²SCAN": 1.33, "PBEsol": 1.39, "RPBE": 1.22}}, "segregation_energy_eV_negative_if_bound": {"r²SCAN": -2.1, "PBEsol": -2.12, "RPBE": -1.86}, "easiest_top_over_the_lowest_state_in_the_perfect_crystal_eV": {"r²SCAN": -0.77, "PBEsol": -0.73, "RPBE": -0.64}, "easiest_direction_less_the_perfect_crystal_eV": {"r²SCAN": 0.94, "PBEsol": 0.91, "RPBE": 0.81}, "agreement": "The methods agree on the sign. In r²SCAN, PBEsol and RPBE the migration barrier is higher along the interface. They span 0.13 eV, or 14% of the largest.", "with_the_segregation_energy_counted": {"about": "That difference plus the segregation energy is the change in the activation energy of the flux that this defect carries, while it's dilute and in equilibrium with the perfect crystal. A strongly bound one soon fills its sites, and then gains less. Another defect may carry more.", "easiest_direction_less_the_perfect_crystal_eV": {"r²SCAN": -1.16, "PBEsol": -1.21, "RPBE": -1.05}, "agreement": "The methods agree on the sign. In r²SCAN, PBEsol and RPBE that flux has a lower activation energy along the interface. They span 0.16 eV, or 13% of the largest."}, "log10_rates": {"about": "The common logarithm of (kT/h) exp(−E/kT), per second, with that migration barrier as E. The prefactor is assumed, and entropies and correlation are left out, so it may be off by a few powers of ten. It's for a defect that is already there.", "at_100_C": {"easiest direction": {"r²SCAN": -5.1, "PBEsol": -5.9, "RPBE": -3.6, "spread": 2.3}, "perfect crystal": {"r²SCAN": 7.6, "PBEsol": 6.4, "RPBE": 7.4, "spread": 1.2}}, "at_400_C": {"easiest direction": {"r²SCAN": 3.2, "PBEsol": 2.7, "RPBE": 4.0, "spread": 1.3}, "perfect crystal": {"r²SCAN": 10.2, "PBEsol": 9.6, "RPBE": 10.1, "spread": 0.6}}}}, "structures": {"of": "the Si vacancy, at the interface, relaxed in r²SCAN", "cell_A": [[9.5153, 0.0, 0.0], [4.7153, 8.2648, 0.0], [1.3035, 1.5472, 25.1302]], "interface_at_z_A": 12.57, "symbols": "Ti Ti Ti Ti N N N N N N N N N Al Al Al Al Al Al Al Al Al Si Si Si Si Si Si Si Si Ti Ti Ti Ti Ti Ti Ti Ti Ti Ti Ti Ti Ti Ti Ti Ti Ti Ti Ti Ti Ti Ti Ti N N N N N N N N N Al Al Al Al Al Al Al Al Al N N N N N N N N N Al Al Al Al Al Al Al Al Al N N N N N N N N N Al Al Al Al Al Al Al Al Al Si Si Si Si Si Si Si Si Si Si Si Si Si Si Si Si Si Si Si Si Si Si Si Si Si Si Si Si Si Si Si Si Si Si Si Si Si Si Si Si Si Si Si Si Si", "lowest_form_A": [[10.91, 2.66, 24.01], [6.25, 2.65, 23.95], [13.3, 6.86, 24.0], [8.53, 6.82, 24.01], [9.99, 7.76, 20.85], [8.43, 5.04, 20.83], [6.84, 2.28, 20.96], [6.82, 7.77, 20.88], [5.26, 5.02, 20.75], [3.68, 2.25, 20.75], [13.16, 7.75, 20.98], [11.58, 5.03, 20.73], [10.03, 2.28, 20.96], [10.04, 5.92, 21.36], [8.44, 3.24, 21.49], [11.55, 8.68, 21.51], [6.82, 5.91, 21.4], [5.18, 3.23, 21.4], [8.42, 8.72, 21.41], [13.19, 5.83, 21.39], [11.7, 3.24, 21.38], [14.78, 8.69, 21.55], [6.07, 8.25, 24.02], [8.46, 9.47, 23.87], [11.07, 8.27, 23.99], [13.36, 9.54, 24.12], [3.76, 4.09, 23.59], [6.24, 5.48, 23.87], [8.57, 3.92, 23.98], [10.75, 5.46, 23.88], [13.19, 7.31, 1.1], [8.42, 7.32, 0.95], [10.83, 3.18, 0.85], [6.07, 3.18, 0.96], [6.04, 7.32, 3.12], [10.81, 7.31, 3.16], [3.69, 3.17, 3.13], [8.44, 3.2, 3.12], [4.88, 5.23, 5.28], [9.63, 5.24, 5.23], [2.5, 1.14, 5.25], [7.26, 1.13, 5.26], [7.21, 5.26, 7.39], [12.0, 5.27, 7.54], [4.89, 1.09, 7.54], [9.67, 1.11, 7.39], [6.22, 3.46, 9.59], [10.67, 2.93, 9.59], [8.33, 7.33, 9.57], [13.26, 7.31, 9.58], [8.45, 3.2, 11.48], [11.6, 8.71, 11.36], [9.99, 5.94, 11.38], [9.98, 5.97, 13.54], [8.45, 3.17, 13.54], [11.64, 8.67, 13.51], [6.82, 5.92, 13.31], [5.26, 3.12, 13.44], [8.42, 8.7, 13.44], [3.67, 5.95, 13.45], [2.12, 3.24, 13.45], [5.26, 8.72, 13.32], [10.06, 7.77, 14.01], [8.44, 5.01, 13.97], [6.91, 2.21, 14.03], [6.82, 7.76, 13.88], [5.26, 5.0, 13.92], [3.66, 2.26, 14.02], [13.21, 7.8, 14.0], [11.56, 5.08, 14.06], [10.03, 2.27, 13.98], [10.01, 7.8, 15.92], [8.41, 5.02, 15.9], [6.86, 2.26, 15.93], [6.82, 7.77, 15.82], [5.26, 5.01, 15.84], [3.67, 2.26, 15.9], [13.2, 7.78, 15.9], [11.6, 5.03, 15.94], [10.05, 2.25, 15.89], [9.99, 5.95, 16.45], [8.44, 3.18, 16.46], [11.6, 8.69, 16.49], [6.84, 5.94, 16.44], [5.28, 3.18, 16.45], [8.4, 8.68, 16.45], [3.69, 5.95, 16.45], [2.09, 3.18, 16.47], [5.26, 8.69, 16.49], [10.0, 5.95, 18.35], [8.45, 3.18, 18.4], [11.6, 8.7, 18.42], [6.84, 5.95, 18.34], [5.28, 3.18, 18.35], [8.4, 8.68, 18.35], [13.2, 5.96, 18.35], [11.6, 3.18, 18.36], [14.76, 8.7, 18.41], [9.99, 7.77, 18.93], [8.43, 5.03, 18.92], [6.86, 2.27, 18.98], [6.83, 7.77, 18.97], [5.26, 5.02, 18.89], [3.68, 2.26, 18.89], [13.18, 7.77, 19.0], [11.59, 5.03, 18.86], [10.03, 2.27, 19.0], [6.0, 5.92, 0.99], [1.39, 0.45, 0.96], [10.78, 5.92, 1.01], [6.1, 0.44, 1.01], [3.64, 1.79, 0.92], [3.73, 4.58, 0.97], [8.44, 1.78, 1.01], [8.49, 4.58, 0.97], [6.1, 4.58, 3.12], [8.39, 5.93, 3.12], [10.87, 4.54, 3.1], [3.64, 5.88, 3.17], [3.74, 0.47, 3.11], [6.02, 1.8, 3.13], [8.49, 0.46, 3.16], [1.28, 1.81, 3.08], [7.22, 3.86, 5.25], [7.28, 6.66, 5.25], [2.46, 3.86, 5.32], [12.02, 6.61, 5.32], [9.58, 8.02, 5.3], [4.91, 2.51, 5.32], [4.82, 7.98, 5.26], [9.68, 2.5, 5.24], [7.24, 2.53, 7.38], [9.64, 3.84, 7.37], [2.58, 2.53, 7.45], [4.8, 3.83, 7.47], [9.48, 6.59, 7.32], [12.12, 8.04, 7.34], [4.88, 6.63, 7.4], [7.19, 8.02, 7.39], [8.24, 1.71, 9.42], [3.55, 1.77, 9.77], [3.8, 4.57, 9.82], [8.65, 4.68, 9.41], [10.8, 7.31, 9.15], [6.04, 6.06, 9.55], [6.04, 8.58, 9.56], [5.35, 2.6, 11.69], [9.52, 0.81, 11.52], [8.96, 8.68, 11.7], [11.56, 3.75, 11.7], [12.64, 5.97, 11.71], [7.37, 5.57, 11.51]], "top_of_the_easiest_route_A": [[10.91, 2.66, 24.01], [6.25, 2.65, 23.95], [13.3, 6.86, 24.0], [8.53, 6.82, 24.01], [9.99, 7.76, 20.85], [8.43, 5.04, 20.83], [6.84, 2.28, 20.96], [6.82, 7.77, 20.88], [5.26, 5.02, 20.75], [3.68, 2.25, 20.75], [13.16, 7.75, 20.98], [11.58, 5.03, 20.73], [10.03, 2.28, 20.96], [10.04, 5.92, 21.36], [8.44, 3.24, 21.49], [11.55, 8.68, 21.51], [6.82, 5.91, 21.4], [5.18, 3.23, 21.4], [8.42, 8.72, 21.41], [13.19, 5.83, 21.39], [11.7, 3.24, 21.38], [14.78, 8.69, 21.55], [6.07, 8.25, 24.02], [8.46, 9.47, 23.87], [11.07, 8.27, 23.99], [13.36, 9.54, 24.12], [3.76, 4.09, 23.59], [6.24, 5.48, 23.87], [8.57, 3.92, 23.98], [10.75, 5.46, 23.88], [13.19, 7.32, 1.09], [8.41, 7.32, 0.95], [10.83, 3.18, 0.85], [6.06, 3.19, 0.96], [6.02, 7.33, 3.12], [10.78, 7.32, 3.13], [3.69, 3.17, 3.09], [8.42, 3.2, 3.12], [4.84, 5.24, 5.25], [9.62, 5.24, 5.23], [2.48, 1.13, 5.26], [7.24, 1.14, 5.24], [7.2, 5.28, 7.41], [12.05, 5.23, 7.27], [4.83, 1.12, 7.49], [9.6, 1.12, 7.39], [6.14, 3.47, 9.55], [10.57, 2.94, 9.62], [8.26, 7.33, 9.56], [13.14, 7.27, 9.61], [8.32, 3.14, 11.52], [11.68, 8.77, 11.57], [9.95, 6.02, 11.45], [10.02, 5.94, 13.59], [8.46, 3.18, 13.58], [11.67, 8.66, 13.6], [6.82, 5.92, 13.34], [5.26, 3.12, 13.47], [8.44, 8.7, 13.46], [3.69, 5.94, 13.48], [2.13, 3.21, 13.47], [5.28, 8.72, 13.33], [10.07, 7.75, 14.04], [8.45, 5.01, 14.0], [6.92, 2.22, 14.06], [6.83, 7.76, 13.9], [5.27, 5.0, 13.95], [3.67, 2.25, 14.04], [13.25, 7.78, 14.03], [11.59, 5.06, 14.07], [10.04, 2.27, 14.0], [10.02, 7.79, 15.95], [8.42, 5.02, 15.92], [6.87, 2.25, 15.96], [6.83, 7.77, 15.84], [5.27, 5.0, 15.87], [3.69, 2.25, 15.93], [13.22, 7.77, 15.93], [11.62, 5.01, 15.96], [10.05, 2.24, 15.91], [10.0, 5.94, 16.45], [8.46, 3.18, 16.48], [11.62, 8.69, 16.5], [6.85, 5.94, 16.45], [5.29, 3.17, 16.48], [8.41, 8.67, 16.47], [3.7, 5.94, 16.47], [2.1, 3.17, 16.49], [5.27, 8.69, 16.5], [10.01, 5.94, 18.36], [8.45, 3.17, 18.41], [11.61, 8.69, 18.43], [6.84, 5.95, 18.35], [5.29, 3.18, 18.37], [8.41, 8.68, 18.36], [13.2, 5.96, 18.36], [11.6, 3.17, 18.37], [14.76, 8.7, 18.42], [10.0, 7.77, 18.93], [8.43, 5.03, 18.92], [6.86, 2.26, 18.99], [6.83, 7.77, 18.97], [5.27, 5.02, 18.89], [3.69, 2.25, 18.89], [13.18, 7.77, 19.01], [11.6, 5.03, 18.86], [10.04, 2.27, 19.0], [6.0, 5.93, 0.98], [1.39, 0.45, 0.96], [10.78, 5.93, 1.0], [6.1, 0.44, 1.0], [3.63, 1.79, 0.9], [3.72, 4.58, 0.95], [8.43, 1.79, 1.0], [8.48, 4.59, 0.97], [6.08, 4.58, 3.11], [8.37, 5.93, 3.12], [10.84, 4.55, 3.08], [3.63, 5.89, 3.13], [3.73, 0.47, 3.1], [6.01, 1.8, 3.11], [8.47, 0.46, 3.15], [1.27, 1.81, 3.07], [7.2, 3.88, 5.25], [7.26, 6.66, 5.26], [2.44, 3.81, 5.21], [12.01, 6.66, 5.22], [9.56, 8.01, 5.3], [4.9, 2.51, 5.28], [4.82, 8.0, 5.26], [9.65, 2.5, 5.23], [7.2, 2.52, 7.39], [9.58, 3.84, 7.37], [2.5, 2.57, 7.45], [4.8, 3.82, 7.38], [9.56, 6.57, 7.4], [12.04, 8.01, 7.31], [4.84, 6.64, 7.41], [7.15, 8.02, 7.4], [8.18, 1.7, 9.45], [3.61, 1.92, 9.94], [1.77, 5.41, 9.5], [8.6, 4.67, 9.47], [10.7, 7.88, 9.28], [5.98, 6.09, 9.6], [5.96, 8.56, 9.55], [5.44, 2.6, 11.73], [9.54, 0.84, 11.54], [9.03, 8.62, 11.72], [11.63, 3.71, 11.7], [12.76, 5.85, 11.68], [7.33, 5.58, 11.54]]}, "run_times": ["search for forms and paths on the learned potential PET-MAD (152 atoms): 3,987 s on 16 vCPUs (Intel Xeon).", "r²SCAN relaxations of forms, paths and saddles in the DFT code, 16 runs (95 to 152 atoms): 218 to 1,694 s each on 8 vCPUs (AMD EPYC, Intel Xeon).", "search for forms and paths on the learned potential PET-MAD, 6 runs (95 to 152 atoms): 2 to 901 s each on 8 vCPUs (AMD EPYC, Intel Xeon).", "r²SCAN single point, with a search for lower electronic states, in the DFT code, 13 runs (152 atoms): 442 to 1,816 s each on 16 vCPUs (AMD EPYC, Intel Xeon).", "PBEsol stresses of the perfect crystal, for its lattice, in the DFT code (6 atoms): 76 s on 16 vCPUs (AMD EPYC).", "PBEsol single point, with a search for lower electronic states, in the DFT code, 4 runs (152 to 153 atoms): 24 to 25 s each on one H100.", "RPBE stresses of the perfect crystal, for its lattice, in the DFT code (6 atoms): 59 s on 16 vCPUs (AMD EPYC).", "RPBE single point, with a search for lower electronic states, in the DFT code, 4 runs (152 to 153 atoms): 24 to 30 s each on one H100.", "r²SCAN single point, with a search for lower electronic states, in the DFT code (153 atoms): 44 s on one H100.", "r²SCAN single point, with a search for lower electronic states, in the DFT code, 8 runs (95 to 96 atoms): 368 to 653 s each on 8 vCPUs (AMD EPYC).", "PBEsol single point, with a search for lower electronic states, in the DFT code, 3 runs (95 to 96 atoms): 232 to 289 s each on 8 vCPUs (AMD EPYC).", "RPBE single point, with a search for lower electronic states, in the DFT code, 3 runs (95 to 96 atoms): 206 to 243 s each on 8 vCPUs (AMD EPYC)."]}